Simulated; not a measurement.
{"formula": "Mn3Al9Ge", "space_group": "P6_3/mmc", "property": "Bader charges", "method": {"name": "r²SCAN, with Bader's analysis of the density", "program": "our DFT code", "known_error": "In our tests on over 100 crystals, our DFT code's and VASP's mean charges of an element differed by 0.01 e in the median, and by about 0.3 e at most, in perchlorates, where our DFT code's match a calculation with all the electrons."}, "notes": ["Sites are numbered by element in the order of the structure's list, and are given only where an element's atoms differ by 0.05 e or more.", "A Bader charge is not an oxidation state: in a salt it's usually smaller, and in an alloy it also counts how the atoms share the space.", "Our own script averages the atoms' charges, and gives any maximum of the density on a bond between two like atoms of a non-metal or metalloid to those atoms.", "Electrons between the atoms, as in an electride, count as an atom's unless the density has a maximum there.", "The remaining notes are on the crystal's structure and ground state.", "r²SCAN can give a metal moments that are too large, or that the real one lacks, and can choose the wrong order."], "caution": "The crystal's structure or ground state is in some doubt; see the notes after the results.", "structure": {"cell": {"a": 7.532, "c": 7.771}, "sites": [["Mn", "6h", 0.1186, 0.2372, 0.25], ["Al", "6h", 0.4587, 0.9174, 0.25], ["Al", "12k", 0.2051, 0.4102, 0.562], ["Ge", "2a", 0, 0, 0]], "relaxed_in": "r²SCAN", "starting_structure": "a guess, made by putting other elements into another crystal's structure, and relaxing or resizing it with learned potentials"}, "values": {"mean_charges_e": {"Mn": -1.76, "Al": 0.73, "Ge": -1.31}, "charges_of_unlike_sites_e": {"Al1": 0.87, "Al2": 0.66}, "mean_basin_volumes_Å3": {"Mn": 19.7, "Al": 12.7, "Ge": 17.9}}, "ground_state": {"method": "r²SCAN", "program": "our DFT code", "energy_above_hull_meV_per_atom": 33, "magnetic_order": "antiferromagnetic", "kind_of_order_is_decided_in_this_method": false}, "notes_on_the_results": {"notes": ["The remaining notes are on the crystal's structure and ground state.", "The magnetic order is undecided, since the lowest states are too close to rank with confidence."]}, "run_times": {"this_property": ["Our DFT code, r²SCAN single point with Bader charges (26 atoms, 7×7×7 k-mesh, spin-polarised): 1.8 min on 16 vCPUs (AMD EPYC)."]}}